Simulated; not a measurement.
{"formula": "Ca2Pt5Si3", "space_group": "Ibam", "property": "orbital make-up of the electronic states", "method": {"name": "r²SCAN, with Löwdin's projections of the states", "program": "our DFT code", "known_error": "In our tests on 61 crystals, our DFT code and VASP agreed within 0.05 eV on a centre and 1 point on a share nine times in ten, but another choice of orbitals often changes a share by 10 to 60% of itself, and typically moves a centre by 0.1 eV, or by 0.3 for an early metal's d and 0.7 for a metal's p."}, "notes": ["Our DFT code projects the states on free atoms' orbitals, made orthogonal by Löwdin's method, and our own script averages over energy, so counts and shares are approximate.", "A shell's centre is the mean energy of the middle 80% of its filled states, over all its element's atoms, and its marks are the means around their 10% and 90% points. Its count includes its share of the bonds, so a formally empty shell has one too.", "Energies are from the Fermi level, and states are counted down to −12 eV, or −17 for Si 3p. A shell may have gaps between its marks, so its centre is a mean and needn't be a level. Weight in a distant band can pull a mark far out, and the centre too.", "Densities of states are of both spins, and are converged to about 5%, except beside narrow peaks and in dips. Those at the Fermi level are averaged over about 0.1 eV, so beside a steep edge they take in its tail.", "The rest of the states lies in shells that aren't named, such as most elements' outer s, or in no orbital, as between the atoms. Most metals' empty p shells aren't projected on, so their neighbours' counts and shares take in part of that weight.", "The empty d shell of Ca is projected on for the shares, and not for the counts.", "The d shell of Ca is wide enough to take in part of the neighbours' states, so its weight at the Fermi level can be too high.", "These states are calculated without spin–orbit coupling, which would split Pt 5d."], "structure": {"cell": {"a": 9.532, "b": 13.044, "c": 5.73}, "sites": [["Ca", "8j", 0.2343, 0.3682, 0], ["Pt", "4a", 0, 0, 0.25], ["Pt", "8g", 0, 0.2173, 0.25], ["Pt", "8j", 0.1143, 0.6202, 0], ["Si", "4b", 0.5, 0, 0.25], ["Si", "8j", 0.1414, 0.1129, 0]], "relaxed_in": "r²SCAN", "starting_structure": "a guess, made by putting other elements into another crystal's structure, and relaxing or resizing it with learned potentials"}, "values": {"filled_shells": {"Pt 5d": {"electrons_per_atom": 9.1, "centre_eV": -4.12, "lower_mark_eV": -6.2, "upper_mark_eV": -2.0}, "Si 3p": {"electrons_per_atom": 3.0, "centre_eV": -4.41, "lower_mark_eV": -7.1, "upper_mark_eV": -0.7}}, "states_at_the_fermi_level_per_eV_per_atom": 0.52, "mean_states_per_eV_per_atom_in_ranges_from_the_fermi_level": {"−1.5 to 0 eV": 0.37, "−0.3 to 0 eV": 0.4, "0 to 0.3 eV": 0.49, "0 to 1.5 eV": 0.42}, "shares_at_the_fermi_level_percent": {"Pt 5d": 33, "Si 3p": 32, "Ca 3d": 17, "the rest": 18}, "states_at_the_fermi_level_per_eV_per_atom_of_its_element": {"Ca 3d": 0.43, "Pt 5d": 0.34, "Si 3p": 0.56}}, "ground_state": {"method": "r²SCAN", "program": "our DFT code", "energy_above_hull_meV_per_atom": 17, "magnetic_order": "none"}, "notes_on_the_results": {"notes": ["Within 1.5 eV of the Fermi level the density of states, per eV and atom and averaged over about 0.1 eV, is highest (0.52) at the Fermi level. Within 1.5 eV of the Fermi level it is lowest (0.31) at −0.95 eV."]}, "run_times": {"this_property": ["Our DFT code, r²SCAN single point with density of states, 2 runs (20 atoms, 7×7×7 k-mesh, 14×14×14 k-mesh for the density of states): 1.9 to 2.0 min each on 16 vCPUs (AMD EPYC).", "Of these, the runs added for the analysis of the shells (methods run: r²SCAN) used 33 vCPU-minutes.", "Of these, the runs added for the analysis of the Fermi level (methods run: r²SCAN) used 31 vCPU-minutes.", "A calculation may also rest on runs that weren't added for it."]}}